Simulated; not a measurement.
{"material": "Pmmn CuTe(001) on 4H SiC(10-10)", "family": "metals on semiconductors and insulators", "design": {"substrate": "SiC 4H", "film": "CuTe", "fit": 1}, "method": "One abrupt interface between two stoichiometric slabs in vacuum, at 0 K, with the film strained to the substrate. Indices are on the axes of each space group's standard setting. Each crystal was relaxed beforehand in r²SCAN+rVV10 in VASP. The learned potential PET-MAD ranked its faces and endings, and with D3 chose the arrangement, and but for magnetic metals and some other magnets set the film's thinning and inner displacements and each slab's far face, which DFT holds as they are. r²SCAN+rVV10 in our DFT code (PAW, 480 eV, dipole correction) relaxed up to 6 Å on each side of the interface, and the same atoms of each slab alone, for up to three pairs of endings. The values are those of the pair with the highest work of separation less the cost of its two cuts, which is the potential's less what the bare slabs gain in DFT. Band edges are those of the unstrained bulk crystals in HSE06, plus any spin–orbit shift from r²SCAN in VASP, lined up by the atoms' potentials in each slab's middle, and followed to the interface along any field there.", "check_against_measurements": {"summary": "The barriers were compared with published measurements on 249 pairs, whatever face was measured and with a pair's two barriers related by its measured gap, and were 0.45 eV off for electrons and 0.53 for holes (root mean square), with the largest misses on wide gaps. Their differences between two substrates under one metal beat predicting none, though for electrons only narrowly without the gaps of over 5 eV, but those between two metals on one substrate didn't: they were 0.44 eV off against 0.38, though 70% of those measured at 0.2 eV or more had the right sign. The works were compared with those of 62 pairs, mostly from liquid drops on ceramics or glass and then raised by 28% (the median by which the solid metals' calculated surface energies exceed their liquids' measured surface tensions), and were 0.76 J/m² too high on average, most of all on nitrides, SiC and diamond, and their differences were worse than predicting none (1.04 against 0.54 J/m²). The dipole is unchecked. Where two metals' barriers were calculated to differ by 0.65 eV or more, the measured difference was typically a third of that, so a ranking of metals is the calculation's, and may not hold in real contacts. The 25 electron barriers that were calculated at 0.6 eV or less, with 1.5 eV or more for holes, were 0.5 eV too low on average. About a fifth of the library was added after this comparison: most of its magnets, ordered alloys and semimetals, every crystal of over 24 atoms, and those with Pr, Nd or a noble gas. Eleven electron barriers with those metals, seven of them Cr's, were then 0.77 eV off, or 0.43 without Cr on BN, which was 2.2 eV too low. Three more were stopped unfinished.", "properties": {"electron barrier": {"bar": "missed, with an error in a change of substrate of 0.63 eV, against a bar of 0.40 and 1.31 for predicting no change", "least_change_taken_as_resolved": "0.65 eV"}, "hole barrier": {"bar": "missed, with an error in a change of substrate of 0.80 eV, against a bar of 0.40 and 1.71 for predicting no change", "least_change_taken_as_resolved": "0.8 eV"}}, "failed": {"a barrier's change between two metals on one substrate": "an error of 0.44 eV, against a bar of 0.40 and 0.38 for predicting no change", "work of separation": "an error in a change of 1.04 J/m², against a bar of 0.45 and 0.54 for predicting no change"}}, "warnings": ["Nothing tests how far the two crystals would react in time, or whether this interface could be grown. Other faces, endings or oxygen contents can give very different values."], "caution": "Some of these results are doubtful; see the notes after them.", "substrate": {"formula": "SiC", "space_group": "P6_3mc (4H)", "lattice_lengths_A": [3.074, 3.074, 10.063], "face": "(10-10)", "cells_in_the_ending": 1, "outer_planes_before_relaxing": "SiC, Si₂C₂ at 0.9 Å, SiC at 1.8 Å, SiC at 2.7 Å", "on_the_relaxed_bare_face": "each element's outermost atom lies at a depth of 0.0 Å for C and 0.1 Å for Si", "hse06_gap_eV": 3.14, "r2scan_rvv10_gap_without_spin_orbit_coupling_eV": 2.57, "spin_orbit_coupling_included": false, "bare_ionisation_energy_eV": 6.39, "bare_electron_affinity_eV": 3.25}, "film": {"formula": "CuTe", "space_group": "Pmmn", "lattice_lengths_A": [3.195, 3.984, 7.101], "face": "(001)", "cells_in_the_ending": 1, "outer_planes_before_relaxing": "Te, Cu at 1.7 Å, Cu at 2.2 Å", "on_the_relaxed_bare_face": "each element's outermost atom lies at a depth of 0.0 Å for Te and 1.6 Å for Cu", "note": "The lattice lengths are the unstrained crystal's, and the bare levels the strained film's.", "bare_work_function_eV": 4.5}, "fit": "5 cells of CuTe(001) on 2 of SiC(10-10), with [100] along [1-210], in 61.9 Å² and 152 atoms; the film is strained by +1.0% and −3.8% in the plane and +1.4% along its normal", "values": {"electron_barrier_eV": 1.45, "hole_barrier_eV": 1.7, "work_of_separation_J_per_m2": 0.63, "shortest_distance_across_A": 2.24, "interface_dipole_eV": -0.19}, "standard_errors": {}, "definitions": {"electron_barrier_eV": "The substrate's conduction edge less the Fermi level.", "hole_barrier_eV": "The Fermi level less the substrate's valence edge.", "work_of_separation_J_per_m2": "The energy to part the interface into two relaxed slabs, with the film still strained.", "shortest_distance_across_A": "The shortest distance between an atom of the substrate and one of the film.", "interface_dipole_eV": "How far joining raises the film's levels against the substrate's, from where a common vacuum level puts them."}, "search": ["the learned potential PET-MAD, with D3's dispersion, relaxed 32 placings, and has a work of separation of 0.90 J/m² for this one", "SiC ends, before relaxing and in one cell of its face, in SiC, Si₂C₂ at 0.9 Å, SiC at 1.8 Å, SiC at 2.7 Å", "CuTe ends, before relaxing and in one cell of its face, in Te, Cu at 1.7 Å, Cu at 2.2 Å"], "other_endings": [], "bonding": "shortest distance across 2.24 Å (Te–C, the film's atom first); contacts within 1.17 times their covalent radii and 0.7 Å of both atoms' shortest: Te–C 1.6 per nm² at 2.24 Å, Te–Si 4.8 per nm² at 2.69–2.72 Å", "structure": {"cell_A": [[3.074, 0.0, 0.0], [0.0, 20.126, 0.0], [0.0, 0.0, 44.8]], "symbols": "Si C Si Si C C Si C Si C Si Si C C Si C Si C Si Si C C Si C Si C Si Si C C Si C Si C Si Si C C Si C Si C Si Si C C Si C Si C Si Si C C Si C Si C Si Si C C Si C Si C Si Si C C Si C Si C Si Si C C Si C Si C Si Si C C Si C Si C Si Si C C Si C Si C Si Si C C Si C Si C Si Si C C Si C Te Cu Cu Te Te Cu Cu Te Te Cu Cu Te Te Cu Cu Te Te Cu Cu Te Te Cu Cu Te Te Cu Cu Te Te Cu Cu Te Te Cu Cu Te Te Cu Cu Te", "substrate_atoms": 112, "positions_from_the_learned_potential_A": [[1.54, 2.4, 7.17], [1.54, 0.69, 7.11], [3.07, 20.05, 7.72], [3.07, 5.07, 8.02], [3.07, 8.19, 7.96], [3.07, 3.26, 7.73], [1.54, 7.62, 8.69], [1.54, 5.69, 8.76], [0.0, 2.47, 9.67], [3.07, 0.63, 9.64], [1.54, 0.0, 10.51], [1.54, 5.05, 10.57], [1.54, 8.18, 10.54], [1.54, 3.17, 10.49], [3.07, 7.58, 11.4], [3.07, 5.66, 11.41], [1.54, 2.52, 12.3], [1.54, 0.62, 12.3], [3.07, 0.0, 13.19], [3.07, 5.03, 13.19], [3.07, 8.18, 13.19], [3.07, 3.15, 13.19], [1.54, 7.55, 14.08], [1.54, 5.66, 14.08], [0.0, 2.52, 14.96], [0.0, 0.62, 14.96], [1.54, 0.0, 15.85], [1.54, 5.03, 15.85], [1.54, 8.18, 15.85], [1.54, 3.15, 15.85], [3.07, 7.55, 16.74], [3.07, 5.66, 16.74], [1.54, 2.52, 17.62], [1.54, 0.62, 17.62], [3.07, 0.0, 18.51], [3.07, 5.03, 18.51], [3.07, 8.18, 18.51], [3.07, 3.15, 18.51], [1.54, 7.55, 19.4], [1.54, 5.66, 19.4], [0.0, 2.53, 20.29], [0.0, 0.63, 20.29], [1.54, 0.01, 21.16], [1.54, 5.03, 21.18], [1.54, 8.19, 21.17], [1.54, 3.15, 21.17], [3.07, 7.54, 22.02], [0.0, 5.67, 22.09], [1.54, 2.57, 22.99], [1.54, 0.65, 22.96], [0.0, 0.02, 23.78], [0.0, 5.01, 23.89], [0.0, 8.21, 23.8], [0.0, 3.18, 23.78], [1.54, 7.58, 24.62], [1.54, 5.73, 24.72], [1.54, 12.46, 7.17], [1.54, 10.76, 7.11], [3.07, 9.98, 7.72], [3.07, 15.13, 8.02], [3.07, 18.26, 7.96], [3.07, 13.32, 7.73], [1.54, 17.68, 8.69], [1.54, 15.75, 8.76], [0.0, 12.53, 9.67], [3.07, 10.69, 9.64], [1.54, 10.06, 10.51], [1.54, 15.11, 10.57], [1.54, 18.24, 10.54], [1.54, 13.23, 10.49], [3.07, 17.64, 11.4], [3.07, 15.73, 11.41], [1.54, 12.58, 12.3], [1.54, 10.69, 12.3], [3.07, 10.06, 13.19], [3.07, 15.1, 13.19], [3.07, 18.24, 13.19], [3.07, 13.21, 13.19], [1.54, 17.61, 14.08], [1.54, 15.72, 14.08], [0.0, 12.58, 14.96], [0.0, 10.69, 14.96], [1.54, 10.06, 15.85], [1.54, 15.1, 15.85], [1.54, 18.24, 15.85], [1.54, 13.21, 15.85], [3.07, 17.61, 16.74], [3.07, 15.72, 16.74], [1.54, 12.58, 17.62], [1.54, 10.69, 17.62], [3.07, 10.06, 18.51], [3.07, 15.1, 18.51], [3.07, 18.24, 18.51], [3.07, 13.21, 18.51], [1.54, 17.61, 19.4], [1.54, 15.72, 19.4], [3.07, 12.6, 20.29], [3.07, 10.69, 20.29], [1.54, 10.07, 21.15], [1.54, 15.09, 21.17], [1.54, 18.26, 21.2], [1.54, 13.2, 21.16], [0.0, 17.59, 22.05], [3.07, 15.72, 22.03], [1.54, 12.6, 23.0], [1.54, 10.69, 22.94], [0.0, 10.1, 23.77], [0.0, 15.02, 23.86], [3.07, 18.3, 23.91], [0.0, 13.2, 23.73], [1.54, 17.49, 24.6], [1.54, 15.73, 24.52], [3.06, 3.41, 37.69], [3.07, 1.39, 36.05], [1.54, 3.41, 35.43], [1.52, 1.4, 33.8], [1.54, 3.49, 30.5], [1.52, 1.23, 29.32], [3.06, 2.94, 28.26], [0.0, 1.43, 26.01], [3.06, 19.51, 37.69], [3.07, 17.49, 36.05], [1.54, 19.51, 35.43], [1.52, 17.5, 33.8], [3.07, 19.65, 30.7], [3.07, 17.44, 29.47], [3.07, 19.88, 28.05], [1.53, 17.87, 27.21], [3.06, 15.48, 37.69], [3.07, 13.47, 36.05], [1.54, 15.49, 35.43], [1.52, 13.48, 33.8], [3.06, 15.32, 30.81], [3.06, 13.49, 28.99], [1.52, 15.52, 28.53], [1.51, 13.57, 26.73], [3.06, 11.46, 37.69], [3.07, 9.44, 36.05], [1.54, 11.46, 35.43], [1.52, 9.45, 33.8], [3.06, 11.35, 30.51], [0.01, 9.32, 28.87], [1.52, 11.52, 28.36], [1.54, 9.35, 26.61], [3.06, 7.43, 37.69], [3.07, 5.42, 36.05], [1.54, 7.44, 35.43], [1.52, 5.43, 33.8], [3.07, 7.5, 30.69], [0.0, 5.33, 29.39], [1.55, 7.22, 28.44], [1.54, 5.07, 26.92]], "relaxed_positions_A": [[1.54, 2.4, 7.17], [1.54, 0.69, 7.11], [3.07, 20.05, 7.72], [3.07, 5.07, 8.02], [3.07, 8.19, 7.96], [3.07, 3.26, 7.73], [1.54, 7.62, 8.69], [1.54, 5.69, 8.76], [0.0, 2.47, 9.67], [3.07, 0.63, 9.64], [1.54, 0.0, 10.51], [1.54, 5.05, 10.57], [1.54, 8.18, 10.54], [1.54, 3.17, 10.49], [3.07, 7.58, 11.4], [3.07, 5.66, 11.41], [1.54, 2.52, 12.3], [1.54, 0.62, 12.3], [3.07, 0.0, 13.19], [3.07, 5.03, 13.19], [3.07, 8.18, 13.19], [3.07, 3.15, 13.19], [1.54, 7.55, 14.08], [1.54, 5.66, 14.08], [0.0, 2.52, 14.96], [0.0, 0.62, 14.96], [1.54, 0.0, 15.85], [1.54, 5.03, 15.85], [1.54, 8.18, 15.85], [1.54, 3.15, 15.85], [3.07, 7.55, 16.74], [3.07, 5.66, 16.74], [1.54, 2.52, 17.62], [1.54, 0.62, 17.62], [3.07, 0.0, 18.51], [3.07, 5.03, 18.51], [3.07, 8.18, 18.51], [3.07, 3.15, 18.51], [1.54, 7.55, 19.4], [1.54, 5.66, 19.4], [-0.0, 2.53, 20.29], [-0.0, 0.63, 20.3], [1.54, 0.0, 21.18], [1.54, 5.03, 21.19], [1.54, 8.19, 21.17], [1.54, 3.15, 21.17], [3.07, 7.56, 22.03], [0.0, 5.68, 22.09], [1.54, 2.58, 22.99], [1.54, 0.65, 22.98], [-0.0, 0.01, 23.8], [0.0, 5.03, 23.9], [0.0, 8.26, 23.81], [-0.0, 3.2, 23.81], [1.54, 7.62, 24.63], [1.54, 5.77, 24.74], [1.54, 12.46, 7.17], [1.54, 10.76, 7.11], [3.07, 9.98, 7.72], [3.07, 15.13, 8.02], [3.07, 18.26, 7.96], [3.07, 13.32, 7.73], [1.54, 17.68, 8.69], [1.54, 15.75, 8.76], [0.0, 12.53, 9.67], [3.07, 10.69, 9.64], [1.54, 10.06, 10.51], [1.54, 15.11, 10.57], [1.54, 18.24, 10.54], [1.54, 13.23, 10.49], [3.07, 17.64, 11.4], [3.07, 15.73, 11.41], [1.54, 12.58, 12.3], [1.54, 10.69, 12.3], [3.07, 10.06, 13.19], [3.07, 15.1, 13.19], [3.07, 18.24, 13.19], [3.07, 13.21, 13.19], [1.54, 17.61, 14.08], [1.54, 15.72, 14.08], [0.0, 12.58, 14.96], [0.0, 10.69, 14.96], [1.54, 10.06, 15.85], [1.54, 15.1, 15.85], [1.54, 18.24, 15.85], [1.54, 13.21, 15.85], [3.07, 17.61, 16.74], [3.07, 15.72, 16.74], [1.54, 12.58, 17.62], [1.54, 10.69, 17.62], [3.07, 10.06, 18.51], [3.07, 15.1, 18.51], [3.07, 18.24, 18.51], [3.07, 13.21, 18.51], [1.54, 17.61, 19.4], [1.54, 15.72, 19.4], [3.07, 12.6, 20.29], [3.07, 10.69, 20.28], [1.54, 10.07, 21.14], [1.54, 15.08, 21.18], [1.54, 18.25, 21.21], [1.54, 13.2, 21.15], [-0.0, 17.57, 22.08], [3.07, 15.7, 22.05], [1.54, 12.61, 22.97], [1.54, 10.72, 22.91], [0.0, 10.14, 23.73], [-0.0, 15.01, 23.88], [3.07, 18.28, 23.94], [-0.0, 13.17, 23.74], [1.54, 17.46, 24.64], [1.54, 15.71, 24.57], [3.06, 3.37, 37.87], [3.07, 1.36, 36.24], [1.54, 3.38, 35.62], [1.53, 1.37, 33.99], [1.53, 3.48, 30.5], [1.53, 1.04, 29.65], [3.07, 2.52, 28.47], [-0.0, 1.51, 26.03], [3.06, 19.48, 37.87], [3.07, 17.46, 36.24], [1.54, 19.48, 35.62], [1.53, 17.47, 33.99], [3.07, 19.52, 30.91], [3.07, 17.41, 29.54], [3.07, 19.97, 28.12], [1.53, 17.92, 27.32], [3.06, 15.45, 37.87], [3.07, 13.44, 36.24], [1.54, 15.46, 35.62], [1.53, 13.44, 33.99], [3.06, 15.31, 30.92], [3.06, 13.53, 29.09], [1.53, 15.56, 28.62], [1.53, 13.63, 26.84], [3.06, 11.42, 37.87], [3.07, 9.41, 36.24], [1.54, 11.43, 35.62], [1.53, 9.42, 33.99], [3.07, 11.36, 30.57], [-0.0, 9.36, 28.91], [1.53, 11.54, 28.4], [1.54, 9.38, 26.66], [3.06, 7.4, 37.87], [3.07, 5.39, 36.24], [1.54, 7.41, 35.62], [1.53, 5.39, 33.99], [3.07, 7.51, 30.68], [-0.0, 5.32, 29.44], [1.54, 7.22, 28.42], [1.54, 5.09, 26.87]], "largest_force_eV_per_A": 0.068}, "notes_on_the_results": {"known_limit": "Against measurements of liquid metals on crystals with a gap, this method's works of separation did worse than predicting no change. They are those of ideal, clean faces, and can be many times the measured ones, above all on diamond, SiC and nitrides. ", "warnings": ["Alone, the slab of SiC has states deep in its gap, as a face that isn't fully reconstructed does. Its bare levels, the dipole and the work may therefore be far from a real surface's, and so may the line-up where the crystals hardly bond.", "The joined cell has rearranged, moving an atom of Te in CuTe by 1.8 Å, and another search could end elsewhere.", "The crystals have begun to react or mix, and the values include that. These atoms have lost at least half of their shortest bonds to their own crystal, and are bonded to the other: 1 Te of CuTe (from Cu to Si)."]}, "run_times": ["structure search with the learned potential PET-MAD and D3 (152 atoms): 390 s on 16 vCPUs (AMD EPYC).", "r²SCAN+rVV10 potentials and edges of a bulk crystal in our DFT code (8 atoms): 9 s on 16 vCPUs (AMD EPYC).", "HSE06 band edges of a bulk crystal in our DFT code (8 atoms): 6 s on 16 vCPUs (AMD EPYC).", "r²SCAN+rVV10 relaxation of a slab in our DFT code, 3 runs (40 to 152 atoms): 68 to 636 s each on 16 vCPUs (Intel Xeon).", "r²SCAN+rVV10 single point of a slab in our DFT code, 3 runs (40 to 152 atoms): 89 to 975 s each on 16 vCPUs (Intel Xeon)."]}